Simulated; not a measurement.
{"material": "amorphous Si₄₉Sr₃₀La₁₁Mg₁₀ oxide", "family": "silicate, aluminate and oxynitride glasses", "design": {"Al": 0, "Mg": 10, "Sr": 30, "La": 11, "Y": 0, "Sc": 0, "Ta": 0, "Ti": 0, "nitrogen": 0}, "nominal_atomic_percent": {"Si": 19.25, "Sr": 11.79, "La": 4.32, "Mg": 3.93, "O": 60.71}, "method": "One small cell of this glass, which a learned potential quenched from the melt. r²SCAN in the DFT code relaxed the atoms without spin, in a cell whose volume the potential had set, and HSE06 was run on the result. A gap lies between a cell's highest filled and lowest empty levels at Γ, so tail and defect states count. The formation energy is from the elements' crystals and O₂ and N₂ molecules, with no correction. The quench is many orders of magnitude faster than any real melt's, and the glass has no hydrogen or pores, so a deposited film may be denser or lighter. This composition may crystallise or unmix when it is really melted.", "check_against_measurements": "None of these values has been checked against measurements.", "atoms_in_the_cell": {"La": 4, "Mg": 3, "O": 48, "Si": 15, "Sr": 9}, "shows_crystalline_order": false, "formation_energy_ev_per_atom": -3.187, "r2scan_gap_ev": 4.441, "hse06_gap_ev": 5.549, "relaxation": {"converged": true, "steps": 12, "energy_change_ev": -0.15, "largest_force_left_ev_per_angstrom": 0.025}, "structure_from_the_learned_potential": {"cubic_cell_side_angstrom": 10.524, "positions_angstrom": {"La": [[2.13, 8.4, 1.695], [7.731, 0.646, 7.032], [7.091, 3.722, 9.286], [6.614, 7.53, 7.592]], "Mg": [[1.189, 3.468, 10.063], [1.38, 6.762, 4.46], [5.312, 10.298, 2.218]], "O": [[9.131, 9.176, 6.374], [7.83, 3.283, 3.519], [3.786, 4.668, 1.78], [7.55, 9.219, 8.823], [8.243, 3.326, 7.24], [4.644, 8.352, 5.255], [0.636, 7.697, 7.491], [0.162, 3.774, 6.477], [10.015, 3.83, 9.097], [6.442, 5.071, 2.15], [2.162, 2.691, 4.891], [1.082, 6.277, 2.523], [5.125, 3.117, 7.986], [0.74, 3.65, 1.56], [7.303, 1.256, 9.309], [1.466, 1.353, 10.406], [0.46, 8.542, 10.347], [1.908, 5.452, 10.308], [8.373, 0.715, 3.45], [2.468, 3.5, 8.422], [3.17, 10.42, 8.962], [2.935, 9.82, 6.48], [0.0, 9.599, 2.14], [4.356, 4.773, 9.79], [3.836, 0.088, 4.022], [2.086, 5.348, 5.612], [9.138, 5.172, 2.27], [4.236, 8.085, 8.124], [0.235, 4.346, 4.056], [3.947, 2.187, 10.227], [10.085, 7.141, 5.016], [6.861, 6.967, 5.086], [8.011, 3.229, 0.879], [8.977, 10.34, 0.149], [8.749, 7.839, 1.126], [4.814, 3.785, 3.998], [3.439, 0.027, 1.155], [5.37, 10.408, 7.31], [7.133, 6.092, 9.343], [4.726, 6.455, 3.473], [2.283, 8.466, 4.146], [9.987, 1.461, 7.658], [6.319, 9.879, 0.555], [8.811, 6.623, 7.241], [6.144, 8.62, 3.067], [6.704, 1.678, 5.264], [3.826, 7.052, 0.673], [5.899, 1.54, 2.708]], "Si": [[5.648, 7.592, 4.22], [4.039, 9.646, 7.752], [9.836, 7.692, 6.537], [3.932, 3.342, 9.019], [7.833, 4.169, 2.146], [1.298, 3.959, 5.297], [7.416, 10.333, 10.018], [7.14, 1.731, 3.704], [0.255, 4.88, 2.487], [3.393, 5.528, 0.41], [3.381, 9.376, 4.926], [9.814, 3.061, 7.667], [9.766, 9.03, 0.806], [3.001, 0.827, 10.325], [4.952, 4.936, 2.944]], "Sr": [[0.713, 10.065, 8.306], [8.58, 4.994, 5.34], [8.678, 8.855, 3.754], [6.354, 7.413, 0.775], [3.293, 2.242, 2.707], [9.728, 6.391, 9.597], [9.868, 1.556, 1.667], [4.389, 2.08, 5.853], [2.557, 6.179, 7.862]]}}, "structure_relaxed_by_dft": {"cubic_cell_side_angstrom": 10.524, "positions_angstrom": {"La": [[2.151, 8.409, 1.705], [7.791, 0.658, 6.971], [7.123, 3.733, 9.268], [6.628, 7.625, 7.52]], "Mg": [[1.163, 3.492, 10.086], [1.385, 6.755, 4.456], [5.395, 10.292, 2.067]], "O": [[9.06, 9.16, 6.292], [7.774, 3.233, 3.524], [3.726, 4.648, 1.849], [7.733, 9.229, 8.768], [8.27, 3.309, 7.186], [4.685, 8.379, 5.269], [0.576, 7.728, 7.483], [0.203, 3.852, 6.501], [10.012, 3.846, 9.066], [6.376, 5.059, 2.18], [2.168, 2.696, 4.928], [1.008, 6.312, 2.52], [5.139, 3.13, 8.012], [0.565, 3.723, 1.524], [7.367, 1.263, 9.254], [1.528, 1.38, 10.471], [0.514, 8.557, 10.349], [1.931, 5.428, 10.329], [8.272, 0.656, 3.413], [2.494, 3.478, 8.493], [3.193, 10.41, 8.991], [2.937, 9.766, 6.536], [0.005, 9.578, 2.144], [4.4, 4.742, 9.876], [3.789, 0.137, 4.128], [2.128, 5.363, 5.605], [9.035, 5.227, 2.452], [4.228, 8.028, 8.168], [0.261, 4.348, 4.065], [4.023, 2.15, 10.253], [10.095, 7.13, 5.0], [6.884, 7.021, 4.996], [8.026, 3.333, 0.886], [9.047, 10.376, 0.143], [8.761, 7.864, 1.024], [4.806, 3.78, 4.064], [3.483, 10.498, 1.156], [5.42, 10.293, 7.365], [7.114, 6.093, 9.264], [4.663, 6.44, 3.537], [2.3, 8.456, 4.171], [10.055, 1.485, 7.614], [6.39, 9.857, 0.452], [8.777, 6.635, 7.185], [6.063, 8.602, 2.981], [6.611, 1.606, 5.245], [3.846, 7.031, 0.722], [5.841, 1.536, 2.656]], "Si": [[5.62, 7.604, 4.176], [4.052, 9.592, 7.799], [9.805, 7.707, 6.494], [3.963, 3.332, 9.079], [7.777, 4.183, 2.195], [1.327, 3.982, 5.304], [7.512, 10.338, 9.951], [7.058, 1.69, 3.697], [0.171, 4.921, 2.521], [3.402, 5.51, 0.457], [3.384, 9.37, 4.967], [9.839, 3.078, 7.637], [9.811, 9.046, 0.782], [3.046, 0.824, 10.354], [4.9, 4.928, 3.003]], "Sr": [[0.729, 10.088, 8.306], [8.569, 5.012, 5.292], [8.655, 8.768, 3.683], [6.361, 7.388, 0.704], [3.365, 2.193, 2.778], [9.677, 6.45, 9.515], [9.818, 1.571, 1.728], [4.344, 2.055, 5.94], [2.515, 6.172, 7.875]]}}, "run_times": ["a learned potential's quench at 7 K/ps in LAMMPS, 4 melts to a run, 4 runs (397 to 402 atoms): 4,212 to 4,335 s each on 4 vCPUs (AMD EPYC).", "a learned potential's quench of 6 small cells in LAMMPS (79 atoms): 207 s on 4 vCPUs (AMD EPYC).", "r²SCAN relaxation, 6 runs (79 to 81 atoms): 19 to 100 s each on 16 vCPUs (AMD EPYC, Intel Xeon).", "r²SCAN single point, 6 runs (79 to 81 atoms): 12 to 26 s each on 16 vCPUs (Intel Xeon).", "HSE06 single point, 6 runs (79 to 81 atoms): 27 to 65 s each on 16 vCPUs (Intel Xeon)."]}